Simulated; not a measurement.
{"material": "Pm-3m YbPd(110) on I4/mmm CaO₂(001)", "family": "metals on semiconductors and insulators", "design": {"substrate": "CaO2", "film": "YbPd", "fit": 1}, "method": "One abrupt interface between two stoichiometric slabs in vacuum, at 0 K, with the film strained to the substrate. Indices are on the axes of each space group's standard setting. Each crystal was relaxed beforehand in r²SCAN+rVV10 in VASP. The learned potential PET-MAD ranked its faces and endings, and with D3 chose the arrangement, and but for magnetic metals and some other magnets set the film's thinning and inner displacements and each slab's far face, which DFT holds as they are. r²SCAN+rVV10 in our DFT code (PAW, 480 eV, dipole correction) relaxed up to 6 Å on each side of the interface, and the same atoms of each slab alone, for up to three pairs of endings. The values are those of the pair with the highest work of separation less the cost of its two cuts, which is the potential's less what the bare slabs gain in DFT. Band edges are those of the unstrained bulk crystals in HSE06, plus any spin–orbit shift from r²SCAN in VASP, lined up by the atoms' potentials in each slab's middle, and followed to the interface along any field there.", "check_against_measurements": {"summary": "The barriers were compared with published measurements on 249 pairs, whatever face was measured and with a pair's two barriers related by its measured gap, and were 0.45 eV off for electrons and 0.53 for holes (root mean square), with the largest misses on wide gaps. Their differences between two substrates under one metal beat predicting none, though for electrons only narrowly without the gaps of over 5 eV, but those between two metals on one substrate didn't: they were 0.44 eV off against 0.38, though 70% of those measured at 0.2 eV or more had the right sign. The works were compared with those of 62 pairs, mostly from liquid drops on ceramics or glass and then raised by 28% (the median by which the solid metals' calculated surface energies exceed their liquids' measured surface tensions), and were 0.76 J/m² too high on average, most of all on nitrides, SiC and diamond, and their differences were worse than predicting none (1.04 against 0.54 J/m²). The dipole is unchecked. Where two metals' barriers were calculated to differ by 0.65 eV or more, the measured difference was typically a third of that, so a ranking of metals is the calculation's, and may not hold in real contacts. The 25 electron barriers that were calculated at 0.6 eV or less, with 1.5 eV or more for holes, were 0.5 eV too low on average. About a fifth of the library was added after this comparison: most of its magnets, ordered alloys and semimetals, every crystal of over 24 atoms, and those with Pr, Nd or a noble gas. Eleven electron barriers with those metals, seven of them Cr's, were then 0.77 eV off, or 0.43 without Cr on BN, which was 2.2 eV too low. Three more were stopped unfinished.", "properties": {"electron barrier": {"bar": "missed, with an error in a change of substrate of 0.63 eV, against a bar of 0.40 and 1.31 for predicting no change", "least_change_taken_as_resolved": "0.65 eV"}, "hole barrier": {"bar": "missed, with an error in a change of substrate of 0.80 eV, against a bar of 0.40 and 1.71 for predicting no change", "least_change_taken_as_resolved": "0.8 eV"}}, "failed": {"a barrier's change between two metals on one substrate": "an error of 0.44 eV, against a bar of 0.40 and 0.38 for predicting no change", "work of separation": "an error in a change of 1.04 J/m², against a bar of 0.45 and 0.54 for predicting no change"}}, "warnings": ["Nothing tests how far the two crystals would react in time, or whether this interface could be grown. Other faces, endings or oxygen contents can give very different values."], "caution": "Some of these results are doubtful; see the notes after them.", "substrate": {"formula": "CaO2", "space_group": "I4/mmm", "lattice_lengths_A": [3.273, 3.273, 6.634], "face": "(001)", "cells_in_the_ending": 1, "outer_planes_before_relaxing": "O, Ca at 0.8 Å, O at 1.5 Å", "on_the_relaxed_bare_face": "each element's outermost atom lies at a depth of 0.0 Å for O and 0.8 Å for Ca", "hse06_gap_eV": 5.11, "r2scan_rvv10_gap_without_spin_orbit_coupling_eV": 3.51, "spin_orbit_coupling_included": false, "bare_ionisation_energy_eV": 6.44, "bare_electron_affinity_eV": 1.33}, "film": {"formula": "YbPd", "space_group": "Pm-3m", "lattice_lengths_A": [3.39, 3.39, 3.39], "face": "(110)", "cells_in_the_ending": 1, "outer_planes_before_relaxing": "YbPd, YbPd at 2.4 Å", "on_the_relaxed_bare_face": "each element's outermost atom lies at a depth of 0.0 Å for Yb and 0.3 Å for Pd", "note": "The lattice lengths are the unstrained crystal's, and the bare levels the strained film's.", "bare_work_function_eV": 3.32}, "fit": "2 cells of YbPd(110) on 3 of CaO₂(001), with [001] along [100], in 32.1 Å² and 74 atoms; the film is strained by +2.4% and −3.4% in the plane and +1.0% along its normal", "values": {"electron_barrier_eV": 1.74, "hole_barrier_eV": 3.37, "work_of_separation_J_per_m2": 4.98, "shortest_distance_across_A": 2.06, "interface_dipole_eV": 0.25}, "standard_errors": {}, "definitions": {"electron_barrier_eV": "The substrate's conduction edge less the Fermi level.", "hole_barrier_eV": "The Fermi level less the substrate's valence edge.", "work_of_separation_J_per_m2": "The energy to part the interface into two relaxed slabs, with the film still strained.", "shortest_distance_across_A": "The shortest distance between an atom of the substrate and one of the film.", "interface_dipole_eV": "How far joining raises the film's levels against the substrate's, from where a common vacuum level puts them."}, "search": ["the learned potential PET-MAD, with D3's dispersion, relaxed 32 placings, and has a work of separation of 4.47 J/m² for this one", "CaO₂ ends, before relaxing and in one cell of its face, in O, Ca at 0.8 Å, O at 1.5 Å", "YbPd ends, before relaxing and in one cell of its face, in YbPd, YbPd at 2.4 Å", "the potential has no spin, and was given Ca in place of Yb"], "other_endings": [], "bonding": "shortest distance across 2.06 Å (Pd–O, the film's atom first); contacts within 1.17 times their covalent radii and 0.7 Å of both atoms' shortest: Pd–O 6.2 per nm² at 2.06–2.15 Å, Yb–O 18.7 per nm² at 2.14–2.30 Å", "structure": {"cell_A": [[3.273, 0.0, 0.0], [0.0, 9.819, 0.0], [0.0, 0.0, 44.8]], "symbols": "O Ca O O Ca O O Ca O O Ca O O Ca O O Ca O O Ca O O Ca O O Ca O O Ca O O Ca O O Ca O O Ca O O Ca O O Ca O O Ca O O Ca O O Ca O Yb Pd Yb Pd Yb Pd Yb Pd Yb Pd Yb Pd Yb Pd Yb Pd Yb Pd Yb Pd", "substrate_atoms": 54, "positions_from_the_learned_potential_A": [[3.27, 9.81, 6.81], [1.63, 1.63, 7.63], [3.27, 9.81, 8.32], [1.62, 1.64, 10.17], [3.26, 0.0, 10.93], [1.64, 1.64, 11.67], [0.0, 0.0, 13.48], [1.64, 1.64, 14.23], [0.0, 0.0, 14.98], [1.64, 1.64, 16.8], [0.0, 0.0, 17.55], [1.64, 1.64, 18.3], [0.0, 0.0, 20.11], [1.64, 1.64, 20.72], [0.02, 0.03, 21.62], [1.63, 1.7, 24.27], [3.25, 0.12, 24.15], [3.25, 0.03, 26.55], [3.27, 3.26, 6.81], [1.63, 4.9, 7.63], [3.27, 3.27, 8.32], [1.62, 4.91, 10.17], [3.26, 3.27, 10.93], [1.64, 4.91, 11.67], [0.0, 3.27, 13.48], [1.64, 4.91, 14.23], [0.0, 3.27, 14.98], [1.64, 4.91, 16.8], [0.0, 3.27, 17.55], [1.64, 4.91, 18.3], [0.0, 3.27, 20.11], [1.64, 4.91, 21.05], [0.0, 3.15, 21.6], [1.64, 4.95, 23.43], [3.27, 3.41, 23.94], [3.26, 3.64, 26.3], [3.27, 6.54, 6.81], [1.63, 8.18, 7.63], [3.27, 6.54, 8.32], [1.62, 8.19, 10.17], [3.26, 6.55, 10.93], [1.64, 8.18, 11.67], [0.0, 6.55, 13.48], [1.64, 8.18, 14.23], [0.0, 6.55, 14.98], [1.64, 8.18, 16.8], [0.0, 6.55, 17.55], [1.64, 8.18, 18.3], [0.0, 6.55, 20.11], [1.64, 8.2, 20.75], [0.01, 6.69, 21.58], [1.63, 8.3, 23.58], [3.27, 6.47, 23.82], [1.64, 7.73, 24.95], [1.61, 6.61, 37.99], [3.24, 4.15, 37.63], [1.61, 4.15, 35.28], [3.25, 6.61, 35.45], [1.61, 6.6, 32.79], [3.25, 4.15, 32.79], [1.63, 4.38, 29.84], [3.27, 6.87, 29.81], [1.61, 8.36, 27.03], [0.02, 5.17, 27.64], [1.61, 1.7, 37.99], [3.24, 9.06, 37.63], [1.61, 9.06, 35.28], [3.25, 1.7, 35.45], [1.61, 1.69, 32.79], [3.25, 9.06, 32.79], [1.61, 9.24, 30.36], [3.25, 2.11, 30.65], [1.62, 2.13, 26.5], [3.25, 0.7, 28.54]], "relaxed_positions_A": [[3.27, 9.81, 6.81], [1.63, 1.63, 7.63], [3.27, 9.81, 8.32], [1.62, 1.64, 10.17], [3.26, 0.0, 10.93], [1.64, 1.64, 11.67], [0.0, 0.0, 13.48], [1.64, 1.64, 14.23], [0.0, 0.0, 14.98], [1.64, 1.64, 16.8], [0.0, 0.0, 17.55], [1.64, 1.64, 18.3], [0.0, 0.0, 20.11], [1.64, 1.62, 20.66], [0.0, 0.03, 21.62], [1.64, 1.85, 24.64], [3.28, 0.17, 24.43], [3.28, -0.46, 26.54], [3.27, 3.26, 6.81], [1.63, 4.9, 7.63], [3.27, 3.27, 8.32], [1.62, 4.91, 10.17], [3.26, 3.27, 10.93], [1.64, 4.91, 11.67], [0.0, 3.27, 13.48], [1.64, 4.91, 14.23], [0.0, 3.27, 14.98], [1.64, 4.91, 16.8], [0.0, 3.27, 17.55], [1.64, 4.91, 18.3], [0.0, 3.27, 20.11], [1.64, 4.92, 21.05], [-0.0, 3.05, 21.58], [1.64, 4.9, 23.3], [3.28, 3.4, 23.85], [3.28, 4.17, 26.05], [3.27, 6.54, 6.81], [1.63, 8.18, 7.63], [3.27, 6.54, 8.32], [1.62, 8.19, 10.17], [3.26, 6.55, 10.93], [1.64, 8.18, 11.67], [0.0, 6.55, 13.48], [1.64, 8.18, 14.23], [0.0, 6.55, 14.98], [1.64, 8.18, 16.8], [0.0, 6.55, 17.55], [1.64, 8.18, 18.3], [0.0, 6.55, 20.11], [1.64, 8.2, 20.85], [0.0, 6.7, 21.59], [1.64, 8.34, 23.76], [3.27, 6.42, 23.88], [1.64, 7.51, 25.02], [1.64, 7.37, 37.59], [3.28, 4.91, 37.23], [1.64, 4.92, 34.88], [3.28, 7.37, 35.05], [1.64, 7.37, 32.39], [3.28, 4.91, 32.39], [1.64, 5.05, 29.83], [3.28, 7.49, 29.82], [1.64, 8.11, 27.14], [0.0, 5.63, 27.63], [1.64, 2.46, 37.59], [3.28, 9.82, 37.23], [1.64, 9.83, 34.88], [3.28, 2.46, 35.05], [1.64, 2.46, 32.39], [3.28, 9.82, 32.39], [1.64, 9.93, 30.05], [3.28, 2.71, 30.0], [1.64, 2.93, 26.67], [3.28, 0.95, 28.04]], "largest_force_eV_per_A": 0.045}, "notes_on_the_results": {"known_limit": "Against measurements of liquid metals on crystals with a gap, this method's works of separation did worse than predicting no change. They are those of ideal, clean faces, and can be many times the measured ones, above all on diamond, SiC and nitrides. Our DFT code often warns that a k-mesh, which is shifted off Γ, lacks the crystal's symmetry. For 107 bulk crystals with that warning, the HSE06 gaps were within 0.1 eV of VASP's. Its effect on the slabs is untested. ", "warnings": ["The joined cell has rearranged, moving an atom of O in CaO₂ by 3.1 Å, and another search could end elsewhere.", "The crystals have begun to react or mix, and the values include that. These atoms have lost at least half of their shortest bonds to their own crystal, and are bonded to the other: 2 O of CaO₂ (from O to Yb) and 1 O of CaO₂ (from O to Pd)."]}, "run_times": ["structure search with the learned potential PET-MAD and D3 (74 atoms): 148 s on 16 vCPUs (Intel Xeon).", "r²SCAN+rVV10 potentials and edges of a bulk crystal in our DFT code (3 atoms): 4 s on 16 vCPUs (AMD EPYC).", "HSE06 band edges of a bulk crystal in our DFT code (3 atoms): 6 s on 16 vCPUs (AMD EPYC).", "r²SCAN+rVV10 relaxation of a slab in our DFT code, 3 runs (20 to 74 atoms): 228 to 3,781 s each on 16 vCPUs (AMD EPYC, Intel Xeon).", "r²SCAN+rVV10 single point of a slab in our DFT code, 2 runs (20 to 74 atoms): 100 to 890 s each on 16 vCPUs (AMD EPYC).", "r²SCAN+rVV10 relaxation of a slab in our DFT code (54 atoms): 42 s on 16 vCPUs (AMD EPYC).", "r²SCAN+rVV10 single point of a slab in our DFT code (54 atoms): 46 s on 16 vCPUs (AMD EPYC)."]}